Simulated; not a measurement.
{"material": "C2/c SrAl₄O₇(001) on F-43m LuNiSb(110)", "family": "junctions of semiconductors and insulators", "design": {"substrate": "LuNiSb", "film": "SrAl4O7", "fit": 1}, "method": "One abrupt interface between two stoichiometric slabs in vacuum, at 0 K, with the film strained to the substrate. Indices are on the axes of each space group's standard setting. Each crystal was relaxed beforehand in r²SCAN+rVV10 in VASP. The learned potential PET-MAD ranked its faces and endings, and with D3 chose the arrangement, and but for magnetic metals and some other magnets set the film's thinning and inner displacements and each slab's far face, which DFT holds as they are. r²SCAN+rVV10 in our DFT code (PAW, 480 eV, dipole correction) relaxed up to 6 Å on each side of the interface, and the same atoms of each slab alone, for up to three pairs of endings. The values are those of the pair with the highest work of separation less the cost of its two cuts, which is the potential's less what the bare slabs gain in DFT. Band edges are those of the unstrained bulk crystals in HSE06, plus any spin–orbit shift from r²SCAN in VASP, lined up by the atoms' potentials in each slab's middle, and followed to the interface along any field there.", "check_against_measurements": {"summary": "The valence offsets were compared with published measurements on 103 pairs, whatever face was measured, and the conduction offsets on 40, many of them derived from measured gaps. They were 0.91 and 0.93 eV off (root mean square). Half of the valence offsets were within 0.38 eV, but 19 missed by over 1 eV, and the worst by 3.9 eV. Sorted afterwards, those with a face that is said to be made neutral by a partly filled plane, or with a warning of a field, did no better than predicting no change, and those with a gap of over 6 eV were about 1.2 eV off. The work and the dipole are unchecked. About a fifth of the library was added after this comparison: most of its magnets, ordered alloys and semimetals, every crystal of over 24 atoms, and those with Pr, Nd or a noble gas.", "properties": {"valence offset": {"bar": "missed, with a mean error in a change of 0.92 eV, against a bar of 0.35 and 1.76 for predicting no change", "least_change_taken_as_resolved": "0.95 eV"}, "conduction offset": {"bar": "missed, with a mean error in a change of 0.70 eV, against a bar of 0.35 and 1.42 for predicting no change", "least_change_taken_as_resolved": "0.95 eV"}}}, "known_limit": "Where our DFT code holds a lanthanide's 4f shell in the core, it uses pslibrary's PAW files with an added f projector. That projector was set by agreement with VASP, so a repeat in VASP isn't wholly independent.", "warnings": ["The 4f electrons of Lu are held in the core, as for a trivalent atom, by pslibrary's PAW files with an added f projector that was set by agreement with VASP.", "Nothing tests how far the two crystals would react in time, or whether this interface could be grown. Other faces, endings or oxygen contents can give very different values."], "substrate": {"formula": "LuNiSb", "space_group": "F-43m", "lattice_lengths_A": [6.199, 6.199, 6.199], "face": "(110)", "cells_in_the_ending": 1, "outer_planes_before_relaxing": "LuNiSb, LuNiSb at 2.2 Å", "on_the_relaxed_bare_face": "each element's outermost atom lies at a depth of 0.0 Å for Sb, 0.1 Å for Lu and 0.3 Å for Ni", "hse06_gap_eV": 0.34, "r2scan_rvv10_gap_without_spin_orbit_coupling_eV": 0.32, "spin_orbit_coupling_included": true, "bare_ionisation_energy_eV": 3.82, "bare_electron_affinity_eV": 3.48}, "film": {"formula": "SrAl4O7", "space_group": "C2/c", "lattice_lengths_A": [13.008, 9.011, 5.534], "face": "(001)", "cells_in_the_ending": 1, "outer_planes_before_relaxing": "O₂, AlO at 0.7 Å, SrAl₂O at 1.1 Å, AlO at 1.4 Å", "on_the_relaxed_bare_face": "each element's outermost atom lies at a depth of 0.0 Å for O, 0.6 Å for Sr and 0.7 Å for Al", "note": "The lattice lengths are the unstrained crystal's, and the bare levels the strained film's.", "hse06_gap_eV": 5.59, "r2scan_rvv10_gap_without_spin_orbit_coupling_eV": 4.42, "spin_orbit_coupling_included": true, "bare_ionisation_energy_eV": 7.44, "bare_electron_affinity_eV": 1.85}, "fit": "1 cell of SrAl₄O₇(001) on 2 of LuNiSb(110), with [110] along [1-1-2], in 54.3 Å² and 150 atoms; the film is strained by −2.7% and −4.7% in the plane and +2.5% along its normal", "values": {"valence_offset_eV": -4.07, "conduction_offset_eV": 1.18, "work_of_separation_J_per_m2": 1.89, "shortest_distance_across_A": 2.14, "interface_dipole_eV": -0.45, "alignment": "straddling (type I), with the lower conduction edge in LuNiSb and the higher valence edge in LuNiSb"}, "standard_errors": {}, "definitions": {"valence_offset_eV": "The film's valence edge less the substrate's.", "conduction_offset_eV": "The film's conduction edge less the substrate's.", "work_of_separation_J_per_m2": "The energy to part the interface into two relaxed slabs, with the film still strained.", "shortest_distance_across_A": "The shortest distance between an atom of the substrate and one of the film.", "interface_dipole_eV": "How far joining raises the film's levels against the substrate's, from where a common vacuum level puts them."}, "search": ["the learned potential PET-MAD, with D3's dispersion, relaxed 32 placings, and has a work of separation of 1.94 J/m² for this one", "LuNiSb ends, before relaxing and in one cell of its face, in LuNiSb, LuNiSb at 2.2 Å", "SrAl₄O₇ ends, before relaxing and in one cell of its face, in O₂, AlO at 0.7 Å, SrAl₂O at 1.1 Å, AlO at 1.4 Å"], "other_endings": [], "bonding": "shortest distance across 2.14 Å (O–Lu, the film's atom first); contacts within 1.17 times their covalent radii and 0.7 Å of both atoms' shortest: O–Lu 7.4 per nm² at 2.14–2.75 Å, Al–Ni 3.7 per nm² at 2.45–2.74 Å, Al–Sb 3.7 per nm² at 2.75–3.04 Å, Sr–Sb 1.8 per nm² at 3.20 Å", "structure": {"cell_A": [[4.383, 6.199, 0.0], [-4.383, 6.199, 0.0], [0.0, 0.0, 56.0]], "symbols": "Lu Ni Sb Lu Ni Sb Lu Ni Sb Lu Ni Sb Lu Ni Sb Lu Ni Sb Lu Ni Sb Lu Ni Sb Lu Ni Sb Lu Ni Sb Lu Ni Sb Lu Ni Sb Lu Ni Sb Lu Ni Sb Lu Ni Sb Lu Ni Sb Lu Ni Sb Lu Ni Sb Lu Ni Sb Lu Ni Sb Lu Ni Sb Lu Ni Sb O O O Al Al Sr O Al Al O O O O O O Al Al Sr O Al Al O O O O O O Al Al Sr O Al Al O O O O O O Al Al Sr O Al Al O O O O O O Al Al Sr O Al Al O O O O O O Al Al Sr O Al Al O O O O O O Al Al Sr O Al Al O O O", "substrate_atoms": 66, "positions_from_the_learned_potential_A": [[0.0, 0.01, 7.23], [2.19, 4.6, 7.38], [-0.0, 3.12, 7.14], [-2.19, 9.29, 9.41], [-0.0, 1.53, 9.43], [-2.19, 6.21, 9.42], [-0.0, 12.39, 11.62], [2.19, 4.65, 11.61], [-0.0, 3.09, 11.62], [2.19, 3.1, 13.8], [0.0, 1.55, 13.8], [-2.19, 6.2, 13.8], [0.0, 6.2, 15.99], [2.19, 4.65, 15.99], [0.0, 3.1, 15.99], [2.19, 3.1, 18.19], [0.0, 1.55, 18.19], [-2.19, 6.2, 18.19], [0.0, 0.0, 20.38], [2.19, 4.65, 20.38], [0.0, 3.1, 20.38], [-2.19, 9.3, 22.57], [-0.0, 1.55, 22.57], [-2.19, 6.2, 22.57], [4.37, 6.19, 24.76], [2.19, 4.66, 24.75], [-0.0, 3.09, 24.74], [2.17, 3.11, 26.91], [0.0, 1.52, 26.95], [-2.22, 6.2, 26.95], [-4.3, 6.22, 29.32], [2.23, 4.55, 29.07], [0.02, 3.13, 29.11], [0.0, 6.21, 7.23], [-2.19, 4.6, 7.38], [-0.0, 9.32, 7.14], [2.19, 9.29, 9.41], [-0.0, 7.73, 9.43], [2.19, 6.21, 9.42], [-0.0, 6.19, 11.62], [-2.19, 4.65, 11.61], [-0.0, 9.29, 11.62], [-2.19, 3.1, 13.8], [0.0, 7.75, 13.8], [2.19, 6.2, 13.8], [0.0, 12.4, 15.99], [-2.19, 4.65, 15.99], [-0.0, 9.3, 15.99], [-2.19, 3.1, 18.19], [0.0, 7.75, 18.19], [2.19, 6.2, 18.19], [0.0, 6.2, 20.38], [-2.19, 4.65, 20.38], [-0.0, 9.3, 20.38], [2.19, 9.3, 22.57], [0.0, 7.75, 22.57], [2.19, 6.2, 22.57], [0.01, 6.19, 24.77], [-2.19, 4.65, 24.75], [0.01, 9.29, 24.75], [-2.17, 3.1, 26.94], [-0.0, 7.73, 26.91], [2.22, 6.21, 27.01], [-0.06, 6.16, 29.14], [-2.23, 4.53, 29.18], [-0.01, 9.26, 29.07], [1.87, 8.61, 48.86], [-1.29, 8.28, 48.7], [0.18, 1.26, 48.64], [-1.13, 9.75, 47.9], [-2.47, 4.09, 48.21], [0.52, 6.52, 48.2], [-1.87, 5.69, 48.54], [-2.61, 7.24, 48.16], [-1.16, 1.91, 47.84], [0.32, 10.52, 47.54], [-1.15, 3.54, 47.09], [1.96, 4.3, 47.05], [2.67, 7.1, 46.51], [-2.63, 7.84, 46.31], [0.05, 7.09, 45.89], [1.54, 3.31, 45.65], [-1.43, 3.87, 45.4], [-0.28, 11.62, 45.39], [-2.24, 5.38, 45.37], [-1.53, 6.92, 45.26], [1.58, 7.36, 45.16], [0.12, 3.61, 44.74], [1.81, 9.0, 44.54], [-1.62, 9.76, 44.38], [2.0, 6.42, 43.75], [-1.48, 7.25, 43.5], [-4.13, 6.35, 43.15], [-1.27, 8.89, 42.9], [1.83, 9.36, 42.78], [0.63, 4.66, 42.66], [-1.77, 4.67, 42.66], [-2.54, 6.19, 42.54], [3.12, 6.65, 42.43], [0.24, 9.22, 42.17], [2.89, 8.29, 41.82], [1.98, 2.9, 41.57], [2.73, 5.7, 41.02], [-2.56, 6.51, 40.77], [0.08, 5.59, 40.42], [-2.8, 8.15, 40.17], [-1.51, 2.41, 40.05], [-0.31, 10.14, 39.93], [-2.29, 3.93, 39.93], [-1.5, 5.44, 39.82], [1.59, 5.91, 39.7], [0.07, 2.25, 39.45], [1.8, 7.56, 39.09], [-1.67, 8.38, 38.84], [2.0, 4.96, 38.3], [-1.48, 5.79, 38.05], [0.26, 11.09, 37.69], [-1.27, 7.43, 37.44], [1.83, 7.9, 37.32], [0.63, 3.2, 37.21], [-1.77, 3.21, 37.21], [-2.54, 4.73, 37.09], [3.12, 5.19, 36.98], [0.24, 7.75, 36.72], [2.89, 6.83, 36.37], [-2.4, 7.67, 36.12], [2.75, 4.28, 35.53], [-2.49, 5.07, 35.31], [0.13, 3.98, 34.82], [-2.81, 6.7, 34.74], [2.83, 7.15, 34.64], [-0.26, 8.71, 34.45], [2.12, 8.68, 34.46], [-1.5, 4.0, 34.3], [1.63, 4.5, 34.21], [0.02, 0.7, 34.04], [1.71, 6.17, 33.64], [-1.74, 7.03, 33.37], [2.1, 3.65, 32.75], [-1.44, 4.39, 32.54], [0.36, 9.83, 32.27], [-1.41, 6.07, 31.97], [1.8, 6.54, 31.88], [0.5, 2.02, 32.11], [2.5, 8.06, 31.65], [1.86, 9.64, 31.4], [-1.13, 10.14, 31.47], [0.18, 6.34, 31.27], [2.98, 5.61, 30.93], [-2.61, 6.29, 30.68]], "relaxed_positions_A": [[0.0, 0.01, 7.23], [2.19, 4.6, 7.38], [-0.0, 3.12, 7.14], [-2.19, 9.29, 9.41], [-0.0, 1.53, 9.43], [-2.19, 6.21, 9.42], [-0.0, 12.39, 11.62], [2.19, 4.65, 11.61], [-0.0, 3.09, 11.62], [2.19, 3.1, 13.8], [0.0, 1.55, 13.8], [-2.19, 6.2, 13.8], [0.0, 6.2, 15.99], [2.19, 4.65, 15.99], [0.0, 3.1, 15.99], [2.19, 3.1, 18.19], [0.0, 1.55, 18.19], [-2.19, 6.2, 18.19], [0.0, 0.0, 20.38], [2.19, 4.65, 20.38], [0.0, 3.1, 20.38], [-2.19, 9.3, 22.57], [0.0, 1.55, 22.57], [-2.19, 6.2, 22.57], [4.36, 6.19, 24.75], [2.18, 4.65, 24.75], [-0.01, 3.08, 24.74], [2.16, 3.11, 26.9], [-0.01, 1.51, 26.93], [-2.23, 6.18, 26.93], [-4.28, 6.2, 29.28], [2.19, 4.55, 29.03], [0.0, 3.11, 29.08], [0.0, 6.21, 7.23], [-2.19, 4.6, 7.38], [-0.0, 9.32, 7.14], [2.19, 9.29, 9.41], [-0.0, 7.73, 9.43], [2.19, 6.21, 9.42], [-0.0, 6.19, 11.62], [-2.19, 4.65, 11.61], [-0.0, 9.29, 11.62], [-2.19, 3.1, 13.8], [0.0, 7.75, 13.8], [2.19, 6.2, 13.8], [0.0, 12.4, 15.99], [-2.19, 4.65, 15.99], [0.0, 9.3, 15.99], [-2.19, 3.1, 18.19], [0.0, 7.75, 18.19], [2.19, 6.2, 18.19], [0.0, 6.2, 20.38], [-2.19, 4.65, 20.38], [0.0, 9.3, 20.38], [2.19, 9.3, 22.57], [0.0, 7.75, 22.57], [2.19, 6.2, 22.57], [0.0, 6.19, 24.76], [-2.2, 4.65, 24.75], [-0.0, 9.29, 24.75], [-2.19, 3.09, 26.93], [-0.02, 7.71, 26.91], [2.2, 6.2, 27.01], [-0.11, 6.16, 29.14], [-2.23, 4.5, 29.19], [-0.04, 9.25, 29.06], [1.91, 8.62, 48.82], [-1.25, 8.29, 48.67], [0.22, 1.27, 48.6], [-1.09, 9.76, 47.87], [-2.43, 4.1, 48.17], [0.56, 6.53, 48.16], [-1.82, 5.7, 48.51], [-2.56, 7.25, 48.12], [-1.12, 1.92, 47.8], [0.36, 10.53, 47.51], [-1.11, 3.55, 47.06], [2.0, 4.31, 47.02], [2.71, 7.11, 46.47], [-2.59, 7.85, 46.28], [0.09, 7.1, 45.86], [1.58, 3.32, 45.62], [-1.39, 3.88, 45.37], [-0.24, 11.63, 45.35], [-2.2, 5.38, 45.33], [-1.49, 6.93, 45.22], [1.63, 7.37, 45.13], [0.16, 3.62, 44.71], [1.85, 9.01, 44.5], [-1.58, 9.77, 44.35], [2.04, 6.43, 43.72], [-1.43, 7.25, 43.47], [-4.08, 6.36, 43.11], [-1.23, 8.9, 42.86], [1.87, 9.37, 42.74], [0.68, 4.67, 42.63], [-1.73, 4.68, 42.62], [-2.5, 6.2, 42.51], [3.16, 6.66, 42.39], [0.29, 9.22, 42.14], [2.93, 8.3, 41.79], [2.02, 2.91, 41.54], [2.77, 5.71, 40.99], [-2.52, 6.52, 40.74], [0.13, 5.6, 40.39], [-2.75, 8.16, 40.13], [-1.47, 2.42, 40.02], [-0.26, 10.15, 39.89], [-2.24, 3.94, 39.9], [-1.46, 5.45, 39.78], [1.64, 5.92, 39.67], [0.11, 2.26, 39.41], [1.85, 7.57, 39.06], [-1.63, 8.39, 38.81], [2.04, 4.97, 38.27], [-1.43, 5.79, 38.02], [0.3, 11.09, 37.66], [-1.23, 7.44, 37.41], [1.87, 7.91, 37.29], [0.68, 3.21, 37.18], [-1.73, 3.22, 37.17], [-2.5, 4.74, 37.06], [3.16, 5.2, 36.94], [0.29, 7.76, 36.69], [2.93, 6.84, 36.34], [-2.38, 7.66, 36.1], [2.77, 4.27, 35.52], [-2.46, 5.08, 35.29], [0.15, 4.01, 34.83], [-2.77, 6.71, 34.7], [2.87, 7.17, 34.6], [-0.23, 8.73, 34.39], [2.14, 8.7, 34.49], [-1.47, 4.0, 34.27], [1.66, 4.5, 34.18], [0.07, 0.75, 34.02], [1.76, 6.17, 33.63], [-1.7, 7.02, 33.33], [2.15, 3.64, 32.73], [-1.4, 4.39, 32.53], [0.41, 9.87, 32.29], [-1.33, 6.05, 31.93], [1.87, 6.53, 31.85], [0.58, 1.98, 32.02], [2.54, 8.08, 31.72], [1.89, 9.63, 31.38], [-1.06, 10.16, 31.45], [0.26, 6.31, 31.24], [3.12, 5.65, 30.97], [-2.46, 6.27, 30.58]], "largest_force_eV_per_A": 0.058}, "notes_on_the_results": {"warnings": ["In the slab of SrAl₄O₇, the elements' potentials have shifted from the bulk's by amounts that differ by 0.51 eV, and their mean places its edges."]}, "run_times": ["structure search with the learned potential PET-MAD and D3 (150 atoms): 436 s on 16 vCPUs (AMD EPYC).", "r²SCAN+rVV10 potentials and edges of a bulk crystal in our DFT code (3 atoms): 5 s on 16 vCPUs (AMD EPYC).", "HSE06 band edges of a bulk crystal in our DFT code (3 atoms): 75 s on 16 vCPUs (AMD EPYC).", "r²SCAN+rVV10 potentials and edges of a bulk crystal in our DFT code (24 atoms): 6 s on 16 vCPUs (AMD EPYC).", "HSE06 band edges of a bulk crystal in our DFT code (24 atoms): 15 s on 16 vCPUs (AMD EPYC).", "r²SCAN+rVV10 relaxation of a slab in our DFT code, 2 runs (66 to 150 atoms): 565 to 2,968 s each on 16 vCPUs (Intel Xeon).", "r²SCAN+rVV10 single point of a slab in our DFT code, 2 runs (66 to 150 atoms): 480 to 2,222 s each on 16 vCPUs (Intel Xeon).", "r²SCAN+rVV10 relaxation of a slab in our DFT code (84 atoms): 69 s on 16 vCPUs (Intel Xeon).", "r²SCAN+rVV10 single point of a slab in our DFT code (84 atoms): 23 s on 16 vCPUs (AMD EPYC)."]}